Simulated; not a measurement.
{"property": "how strain changes a point defect's energies", "host": "α-quartz", "formula": "SiO2", "defect": "a vacancy of Si", "symbol": "v_Si", "method": "Plane-wave PAW DFT, in a supercell of 144 sites with one k-point away from Γ, Gaussian smearing of 0.01 eV and no symmetry, at 0 K and without vibrations, dispersion or spin–orbit coupling. Each charge starts from its own lowest site, structure and spin, which a search of many sites, rebonded shapes and random moves had found in r²SCAN and HSE06, without strain and with an older build. HSE06 relaxed the atoms to 0.005 eV/Å without strain, and to 0.01 at each strain of the series. DD-r²SCAN and r²SCAN each moved the atoms again, without strain. Each method has its own lattice and elastic constants, and its cutoff's middle is 510 eV in HSE06, 570 eV in DD-r²SCAN and 570 eV in r²SCAN. DD-r²SCAN is a dielectric-dependent global hybrid on r²SCAN, whose 41.7% of exact exchange is the inverse of r²SCAN's optical permittivity. G₀W₀ gives only the slope of the host's gap, on r²SCAN's orbitals and lattice and among 4×4×2 k-points, and warned that its gap or screening isn't converged. Each relaxed cell was searched for lower electronic states. A strained one starts from the unstrained structure and magnetic order, so another form may come lower under strain. Dipoles come from the stress less the perfect supercell's, averaged over the defect's own symmetry.", "known_error": "Against measurements, and as a share of their mean size, HSE06 missed the volumes of 12 dopants in Si, Ge, GaAs and diamond by 20% on average, the pressure shifts of 16 levels in Si, Ge, GaAs and InP by 19%, and the traceless dipoles of 6 defects in Si and diamond by 26%, with every clear sign right. Most of those levels' shifts are largely the band's own. No other host was checked, and so no oxide or nitride.", "definitions": "Strain and stress are positive in tension. The conventional cell's a lies along x and its b in the plane of x and y, and tensors are listed as xx, yy, zz, yz, xz and xy. The elastic dipole is minus the formation energy's slope in the strain, with the atoms' chemical potentials fixed. The relaxation volume is that energy's slope in the pressure, where 1 Å³ is 6.24 meV/GPa. It's the crystal's change of volume at a fixed number of sites. An atom's listed neighbours are only its nearest, and may leave out bonds that are over about a tenth longer. So these volumes and the series leave out the new site that a vacancy's atom may take elsewhere, which its formation volume and enthalpy would include. Under biaxial strain the crystal is a film on the named plane with a free face, and under uniaxial stress a bar along the named direction with free sides, both by linear elasticity. Slopes are for the printed orientation under each equivalent plane or direction. The series takes at each sign the one that lowers the energy most, as if the defect could turn. The values hold only for the printed form and its copies under the host's symmetry. Any form on an unlike site or along an unlike bond wasn't strained, though it can lie close in energy and have slopes of the other sign.", "notes": ["In this host relaxation volumes, and the slopes that follow from them, can depend on the supercell's size. In r²SCAN a larger supercell changed 5 of 14 tested states' relaxation volumes in this host by 12 to 26%.", "By the search it can also take the charge -4, -3 and -2, at which it wasn't strained.", "In HSE06 even the far atoms around the charge 0 moved by a mean 0.15 Å, so its dipole probably depends on the supercell.", "The series has no value for the charge 0 at a biaxial strain of +2%, since the whole supercell distorted, so the strained host may not be stable around it."], "host_crystal": {"space_group": "P3_221", "a_b_c_Å": {"HSE06": [4.982, 4.982, 5.467], "DD-r²SCAN": [4.904, 4.904, 5.392], "r²SCAN": [4.919, 4.919, 5.416]}, "volume_per_atom_Å3": {"HSE06": 13.06, "DD-r²SCAN": 12.48, "r²SCAN": 12.61}, "bulk_modulus_GPa": {"HSE06": 32, "DD-r²SCAN": 36, "r²SCAN": 38}, "elastic_constants_in_HSE06_GPa": {"C11": 87, "C12": -3, "C13": 7, "C14": 20, "C24": -20, "C33": 94, "C44": 55, "C56": 20, "C66": 45}, "band_gap_eV": {"HSE06": 7.7, "DD-r²SCAN": 10.63, "r²SCAN": 6.61}, "gap_under_pressure_meV_per_GPa": {"HSE06": 105.0, "DD-r²SCAN": 129.0, "r²SCAN": 93.1, "G₀W₀": 77.2}}, "states": [{"charge": 0, "net_spin_μB": 0, "structure_in_HSE06": {"point_group_within_0.1_Å": "1", "in_words": "One O lies between the sites, with 2 O at 1.42 Å. One O lies between the sites, with 1 O at 1.42 Å and 1 Si at 1.68 Å. One O lies between the sites, with 2 Si at 1.69 Å. A site of O, which in the perfect crystal has 2 neighbours at a mean 1.61 Å, is empty, with 1 Si at 1.86 Å from its middle. A site of O, which in the perfect crystal has 2 neighbours at a mean 1.61 Å, is empty, with 1 Si at 1.56 Å from its middle. A site of Si, which in the perfect crystal has 4 neighbours at a mean 1.61 Å, is empty, with 1 O at 1.49 Å from its middle. In all, the count of empty sites is 4, and that of guests and atoms off their own sites 3. The host's other largest moves are O by 0.72 Å, O by 0.71 Å, Si by 0.67 Å and O by 0.65 Å.", "nearest_atoms_Å": ["O -0.97 0.90 0.68", "O -1.07 0.66 -0.72", "O 1.32 -1.06 0.24", "Si 2.23 -0.79 1.64", "O -1.26 -0.34 1.32", "Si 1.31 -2.14 -1.06", "Si -1.77 1.86 -1.66", "O 0.05 -2.91 -1.89", "O 2.39 0.61 2.56", "Si -0.21 -4.11 -3.01", "O -0.59 -5.50 -2.27"]}, "Bader_charges_and_volumes_in_HSE06": "O -0.04 e and 12.2 Å³; O -0.84 e and 16.4 Å³; O -1.65 e and 18.7 Å³; the perfect host's O -1.68 e and 18.2 Å³; the perfect host's Si +3.35 e and 2.7 Å³", "elastic_dipole_eV": {"HSE06": [5.4, -3.7, -16.5, -8.0, -8.4, -10.3], "DD-r²SCAN": [4.3, 0.0, -14.8, -7.8, -8.8, -9.8], "r²SCAN": [3.6, 2.0, -12.9, -7.7, -8.4, -8.7]}, "relaxation_volume_Å3": {"HSE06": -20.7, "DD-r²SCAN": -11.7, "r²SCAN": -6.3}, "slopes_of_the_formation_energy": {"meV_per_%_of_biaxial_strain": {"(0 0 1)": {"HSE06": -41, "DD-r²SCAN": -67, "r²SCAN": -86}}, "meV_per_%_of_strain_under_uniaxial_stress": {"[1 0 0]": {"HSE06": -97, "DD-r²SCAN": -85, "r²SCAN": -72}, "[1 1 0]": {"HSE06": 85, "DD-r²SCAN": 65, "r²SCAN": 45}, "[0 1 0]": {"HSE06": -47, "DD-r²SCAN": -66, "r²SCAN": -80}}}}], "agreement_of_the_methods": "Each of the defect's volumes and slopes has 3 methods. Of the 5 that aren't close to zero, they agree on every sign, and their range is a median 47% of the largest size.", "series_in_HSE06": {"hydrostatic_pressure": {"volume_change_%": [-1.5, 0.0, 1.5], "pressure_GPa": [0.52, 0.0, -0.45], "band_gap_eV": [7.754, 7.702, 7.649], "charge_0": {"change_in_formation_energy_meV": [-57, 0, 68], "mean_distance_from_an_empty_site_of_Si_to_its_neighbours_less_any_that_has_left_its_site_Å": [1.482, 1.487, 1.493]}}, "biaxial_strain_on_(0 0 1)": {"strain_%": [-2.0, -1.0, 0.0, 1.0, 2.0], "stress_GPa": [-1.82, -0.88, 0.0, 0.78, 1.53], "volume_change_per_unit_strain": 1.85, "band_gap_eV": [7.834, 7.768, 7.702, 7.633, 7.55], "charge_0": {"change_in_formation_energy_meV": [94, 44, 0, -40, null], "mean_distance_from_an_empty_site_of_Si_to_its_neighbours_less_any_that_has_left_its_site_Å": [1.475, 1.479, 1.487, 1.5, null]}}, "uniaxial_stress_along_[1 0 0]_unless_another_is_named": {"strain_%": [-1.0, 0.0, 1.0], "stress_GPa": [-0.8, 0.0, 0.8], "volume_change_per_unit_strain": 0.89, "band_gap_eV": [7.733, 7.702, 7.657], "charge_0": {"direction": ["[1 1 0]", null, "[1 0 0]"], "change_in_formation_energy_meV": [-75, 0, -107], "mean_distance_from_an_empty_site_of_Si_to_its_neighbours_less_any_that_has_left_its_site_Å": [1.493, 1.487, 1.513]}}}, "run_times": ["HSE06 relaxation and search for lower states of the perfect supercell, in the DFT code (144 atoms): 24 s on one H200.", "HSE06 relaxation and search for lower states, in the DFT code (143 atoms): 22 s on one H200.", "HSE06 relaxations and searches for lower states under strain of the perfect supercell, in the DFT code, 2 runs (144 atoms): 36 to 37 s each on one H100.", "HSE06 relaxations and searches for lower states under strain of the perfect supercell, in the DFT code, 2 runs (144 atoms): 39 to 68 s each on one H200.", "HSE06 relaxations and searches for lower states under strain, in the DFT code (143 atoms): 158 s on one H200.", "DD-r²SCAN relaxation and search for lower states of the perfect supercell, in the DFT code (144 atoms): 47 s on one H200.", "DD-r²SCAN relaxation and search for lower states, in the DFT code (143 atoms): 41 s on one H200.", "r²SCAN relaxation and search for lower states of the perfect supercell, in the DFT code (144 atoms): 97 s on 8 vCPUs (AMD EPYC).", "r²SCAN relaxation and search for lower states, in the DFT code (143 atoms): 91 s on 8 vCPUs (AMD EPYC)."]}